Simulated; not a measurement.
{"series": "Wet etching by OH⁻, with 3 further water molecules: Ge–OGeH₃, with GeH₃ or OH on the centre", "what_changes": "the number of OH groups on the centre", "about": "These values are gathered from the members' own records, and the series may have further members that aren't given here. A pair of members is compared in the methods that have both. The methods disagree on it if two put it in opposite orders, each by more than any stated margin, and it's otherwise too close to tell if one is within that margin. Signs are counted likewise. A percentage is null where the mean size is within the margin. Agreement between methods doesn't show that they're right.", "quantities": [{"quantity": "the free-energy barrier at 25 °C, in kJ/mol, as the largest rise from the separate reactants, their complex or an intermediate", "methods_and_checks": ["Each cluster is a free molecule, whose name gives the bond that breaks after a dash, or as atoms 1 and 2 of its SMILES, and one step's rate isn't a film's etch rate. The functionals' values are def2-TZVPD single points by PySCF 2.15.1, in SMD water unless another continuum is named, on B3LYP-D4's structures, which a learned potential proposed, and with B3LYP-D4's vibrations. Any CCSD(T) is Psi4 1.11's DLPNO, with MP2's correction to the basis limit and ωB97M-V's solvation. The separate reactants are the cluster alone, and the etchant with its waters, each at 1 mol/L but for water, which is pure. Every method's barrier is along the path whose top is the lowest found by ωB97M-V, though it may start from a minimum beside that path, and every method's highest free energy is on that same path, which needn't be the lowest by the other methods. These calculations missed their check against measurements. ωB97M-V's barriers are 13 kJ/mol (17%) off on average for molecules in water, and order 49 of 53 clearly different pairs rightly, but its differences are about as far off as the measured ones are large. Against films' etch rates it's 27 kJ/mol (30%) off for Si, Ge and their compounds, and 44 (54%) too low for metals' oxides. It orders only 24 of 35 clear pairs of films rightly, and wrongly makes nitride faster than silica in dilute HF, and Ge slower than Si in H₂O₂.", "Water's own path also runs in such a bath, so a barrier above water's doesn't mean that this etchant slows the step."], "members": [{"member": "Ge(GeH₃)₃–OGeH₃", "note": "Associative. Its record lists a doubt.", "ωB97M-V": 34.8, "PBE0-D3(BJ)": 39.5, "r²SCAN-D4": 34.1, "LC-ωPBE-D3(BJ)": 38.3, "ωB97M-V in C-PCM": 42.2}, {"member": "Ge(GeH₃)₂(OH)–OGeH₃", "note": "Associative.", "ωB97M-V": 39.6, "PBE0-D3(BJ)": 42.3, "r²SCAN-D4": 33.3, "LC-ωPBE-D3(BJ)": 44.9, "ωB97M-V in C-PCM": 33.3}, {"member": "Ge(GeH₃)(OH)₂–OGeH₃", "note": "Associative.", "ωB97M-V": 32.8, "PBE0-D3(BJ)": 36.6, "r²SCAN-D4": 27.2, "LC-ωPBE-D3(BJ)": 40.1, "ωB97M-V in C-PCM": 18.0}, {"member": "Ge(OH)₃–OGeH₃", "note": "Associative.", "ωB97M-V": 39.2, "PBE0-D3(BJ)": 38.9, "r²SCAN-D4": 32.1, "LC-ωPBE-D3(BJ)": 37.5, "ωB97M-V in C-PCM": 36.0}], "agreement": {"margin": 4.0, "all methods": {"on_each_member's_sign": {"agree": 4, "disagree": 0}, "on_each_pair's_order": {"agree": 1, "disagree": 2, "too_close_to_tell": 3}}, "PBE0-D3(BJ) against ωB97M-V": {"on_each_member's_sign": {"agree": 4, "disagree": 0}, "on_each_pair's_order": {"agree": 1, "disagree": 0, "too_close_to_tell": 5}, "mean_difference": 2.72, "mean_absolute_difference_as_percent_of_the_mean_size": 7.9, "mean_absolute_difference_in_changes_between_members_as_percent_of_their_mean_size": 64.9}, "r²SCAN-D4 against ωB97M-V": {"on_each_member's_sign": {"agree": 4, "disagree": 0}, "on_each_pair's_order": {"agree": 2, "disagree": 0, "too_close_to_tell": 4}, "mean_difference": -4.92, "mean_absolute_difference_as_percent_of_the_mean_size": 13.5, "mean_absolute_difference_in_changes_between_members_as_percent_of_their_mean_size": 80.2}, "LC-ωPBE-D3(BJ) against ωB97M-V": {"on_each_member's_sign": {"agree": 4, "disagree": 0}, "on_each_pair's_order": {"agree": 2, "disagree": 0, "too_close_to_tell": 4}, "mean_difference": 3.6, "mean_absolute_difference_as_percent_of_the_mean_size": 12.2, "mean_absolute_difference_in_changes_between_members_as_percent_of_their_mean_size": 116.1}, "ωB97M-V in C-PCM against ωB97M-V": {"on_each_member's_sign": {"agree": 4, "disagree": 0}, "on_each_pair's_order": {"agree": 2, "disagree": 2, "too_close_to_tell": 2}, "mean_difference": -4.22, "mean_absolute_difference_as_percent_of_the_mean_size": 21.7, "mean_absolute_difference_in_changes_between_members_as_percent_of_their_mean_size": 281.0}}}, {"quantity": "the path's highest free energy above the separate reactants at 25 °C, in kJ/mol", "methods_and_checks": ["Each cluster is a free molecule, whose name gives the bond that breaks after a dash, or as atoms 1 and 2 of its SMILES, and one step's rate isn't a film's etch rate. The functionals' values are def2-TZVPD single points by PySCF 2.15.1, in SMD water unless another continuum is named, on B3LYP-D4's structures, which a learned potential proposed, and with B3LYP-D4's vibrations. Any CCSD(T) is Psi4 1.11's DLPNO, with MP2's correction to the basis limit and ωB97M-V's solvation. The separate reactants are the cluster alone, and the etchant with its waters, each at 1 mol/L but for water, which is pure. Every method's barrier is along the path whose top is the lowest found by ωB97M-V, though it may start from a minimum beside that path, and every method's highest free energy is on that same path, which needn't be the lowest by the other methods. These calculations missed their check against measurements. ωB97M-V's barriers are 13 kJ/mol (17%) off on average for molecules in water, and order 49 of 53 clearly different pairs rightly, but its differences are about as far off as the measured ones are large. Against films' etch rates it's 27 kJ/mol (30%) off for Si, Ge and their compounds, and 44 (54%) too low for metals' oxides. It orders only 24 of 35 clear pairs of films rightly, and wrongly makes nitride faster than silica in dilute HF, and Ge slower than Si in H₂O₂.", "Water's own path also runs in such a bath, so a barrier above water's doesn't mean that this etchant slows the step."], "members": [{"member": "Ge(GeH₃)₃–OGeH₃", "ωB97M-V": 34.8, "PBE0-D3(BJ)": 39.5, "r²SCAN-D4": 34.1, "LC-ωPBE-D3(BJ)": 38.3, "ωB97M-V in C-PCM": 42.2}, {"member": "Ge(GeH₃)₂(OH)–OGeH₃", "ωB97M-V": 39.6, "PBE0-D3(BJ)": 42.3, "r²SCAN-D4": 33.3, "LC-ωPBE-D3(BJ)": 44.9, "ωB97M-V in C-PCM": 33.3}, {"member": "Ge(GeH₃)(OH)₂–OGeH₃", "ωB97M-V": 32.8, "PBE0-D3(BJ)": 36.6, "r²SCAN-D4": 27.2, "LC-ωPBE-D3(BJ)": 40.1, "ωB97M-V in C-PCM": 18.0}, {"member": "Ge(OH)₃–OGeH₃", "ωB97M-V": 28.3, "PBE0-D3(BJ)": 30.0, "r²SCAN-D4": 16.5, "LC-ωPBE-D3(BJ)": 37.0, "ωB97M-V in C-PCM": 15.4}], "agreement": {"margin": 4.0, "all methods": {"on_each_member's_sign": {"agree": 4, "disagree": 0}, "on_each_pair's_order": {"agree": 2, "disagree": 1, "too_close_to_tell": 3}}, "PBE0-D3(BJ) against ωB97M-V": {"on_each_member's_sign": {"agree": 4, "disagree": 0}, "on_each_pair's_order": {"agree": 4, "disagree": 0, "too_close_to_tell": 2}, "mean_difference": 3.23, "mean_absolute_difference_as_percent_of_the_mean_size": 9.5, "mean_absolute_difference_in_changes_between_members_as_percent_of_their_mean_size": 28.1}, "r²SCAN-D4 against ωB97M-V": {"on_each_member's_sign": {"agree": 4, "disagree": 0}, "on_each_pair's_order": {"agree": 4, "disagree": 0, "too_close_to_tell": 2}, "mean_difference": -6.1, "mean_absolute_difference_as_percent_of_the_mean_size": 18.0, "mean_absolute_difference_in_changes_between_members_as_percent_of_their_mean_size": 94.7}, "LC-ωPBE-D3(BJ) against ωB97M-V": {"on_each_member's_sign": {"agree": 4, "disagree": 0}, "on_each_pair's_order": {"agree": 3, "disagree": 0, "too_close_to_tell": 3}, "mean_difference": 6.2, "mean_absolute_difference_as_percent_of_the_mean_size": 18.3, "mean_absolute_difference_in_changes_between_members_as_percent_of_their_mean_size": 49.0}, "ωB97M-V in C-PCM against ωB97M-V": {"on_each_member's_sign": {"agree": 4, "disagree": 0}, "on_each_pair's_order": {"agree": 3, "disagree": 1, "too_close_to_tell": 2}, "mean_difference": -6.65, "mean_absolute_difference_as_percent_of_the_mean_size": 30.6, "mean_absolute_difference_in_changes_between_members_as_percent_of_their_mean_size": 203.9}}}]}